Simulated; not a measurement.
{"series": "Mo clusters on chlorinated monoclinic HfO₂(-111), with 2.3 terminal Cl and 6.9 bridging Cl per nm²", "what_changes": "the number of atoms", "about": "These values are gathered from the members' own records, and the series may have further members that aren't given here. A pair of members is compared in the methods that have both. The methods disagree on it if two put it in opposite orders, each by more than any stated margin, and it's otherwise too close to tell if one is within that margin. Signs are counted likewise. A percentage is null where the mean size is within the margin. Agreement between methods doesn't show that they're right.", "quantities": [{"quantity": "energy per atom over the bulk metal, in eV", "methods_and_checks": ["Slab DFT in our DFT code, on the lowest flat and heaped clusters that a search with learned potentials and DFT found. Each semilocal method relaxed those, and any hybrid's or VASP's values are single points. A positive binding is a gain. One that breaks or much stretches a bond of the slab counts as reacted, and is used only where no other was found, or where most clusters react. A cluster is heaped if an atom sits on top of others, or stands over 1.2 Å above one and clearly further from the slab, so an upright one counts. Any other is called flat, and can be tilted, puckered or even three-dimensional. Either may be a saddle. This method missed our own marks against measurements. In r²SCAN+rVV10, dimers' binding on metals had a median error of 47% (0.09 eV; always guessing the measured median gives 34%), too strong in 6 of 14, with the right sign in 10 of 11 changes over 0.1 eV. Lone atoms' binding, nearly all on metals, had a median error of 26% (0.53 eV; always guessing the measured median gives 15%), too strong in 21 of 26, with the right sign in 48 of 62 changes over 0.1 eV. Whether the flat cluster of six is the lower gave the observed wetting in 50 of 59 pairs, and wrongly said 'wets' in 9 and 'does not wet' in 0, while guessing that metals alone are wetted gets 50. No nitride, silica or passivated face was among these. The search can miss a form's lowest cluster, and the slab, its mesh or a sheet's cell can be too small. A search of twice the effort from another seed, on 25 random pairs whose surface mostly stays intact, ended over 0.1 eV lower for 8 of 129 structures and as much higher for 1 (by at most 1.2 eV, or 11% of that one's binding against free atoms). It found 6 forms that the first hadn't, and missed 3. With a denser mesh (and a metal one layer thicker) or a wider sheet, the binding per atom of 12 clusters of four against free atoms moved by at most 0.09 eV (2%). Heaped less flat moved by at most 0.11 eV (10% of its mean size), but for one case whose new search missed the lowest heap, by 2.0 eV."], "members": [{"member": "2 atoms", "note": "The surface reacts, and a lower structure may well have been missed.", "r²SCAN+rVV10": 2.69, "PBEsol": 2.54, "rev-vdW-DF2": 2.5}, {"member": "3 atoms", "note": "The surface reacts, and a lower structure may well have been missed.", "r²SCAN+rVV10": 2.36, "PBEsol": 2.21, "rev-vdW-DF2": 2.22}], "agreement": {"margin": 0.04, "all methods": {"on_each_member's_sign": {"agree": 2, "disagree": 0}, "on_each_pair's_order": {"agree": 1, "disagree": 0}}, "PBEsol against r²SCAN+rVV10": {"on_each_member's_sign": {"agree": 2, "disagree": 0}, "on_each_pair's_order": {"agree": 1, "disagree": 0}, "mean_difference": -0.15, "mean_absolute_difference_as_percent_of_the_mean_size": 5.9, "mean_absolute_difference_in_changes_between_members_as_percent_of_their_mean_size": 0.0}, "rev-vdW-DF2 against r²SCAN+rVV10": {"on_each_member's_sign": {"agree": 2, "disagree": 0}, "on_each_pair's_order": {"agree": 1, "disagree": 0}, "mean_difference": -0.165, "mean_absolute_difference_as_percent_of_the_mean_size": 6.5, "mean_absolute_difference_in_changes_between_members_as_percent_of_their_mean_size": 15.2}}}]}